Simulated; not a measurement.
{"material": "F-43m BeS(110) on P4₂/mnm GeO₂(100)", "family": "junctions of semiconductors and insulators", "design": {"substrate": "GeO2", "film": "BeS", "fit": 1}, "method": "One abrupt interface between two stoichiometric slabs in vacuum, at 0 K, with the film strained to the substrate. Indices are on the axes of each space group's standard setting. Each crystal was relaxed beforehand in r²SCAN+rVV10 in VASP. The learned potential PET-MAD ranked its faces and endings, and with D3 chose the arrangement, and but for magnetic metals and some other magnets set the film's thinning and inner displacements and each slab's far face, which DFT holds as they are. r²SCAN+rVV10 in our DFT code (PAW, 480 eV, dipole correction) relaxed up to 6 Å on each side of the interface, and the same atoms of each slab alone, for up to three pairs of endings. The values are those of the pair with the highest work of separation less the cost of its two cuts, which is the potential's less what the bare slabs gain in DFT. Band edges are those of the unstrained bulk crystals in HSE06, plus any spin–orbit shift from r²SCAN in VASP, lined up by the atoms' potentials in each slab's middle, and followed to the interface along any field there.", "check_against_measurements": {"summary": "The valence offsets were compared with published measurements on 103 pairs, whatever face was measured, and the conduction offsets on 40, many of them derived from measured gaps. They were 0.91 and 0.93 eV off (root mean square). Half of the valence offsets were within 0.38 eV, but 19 missed by over 1 eV, and the worst by 3.9 eV. Sorted afterwards, those with a face that is said to be made neutral by a partly filled plane, or with a warning of a field, did no better than predicting no change, and those with a gap of over 6 eV were about 1.2 eV off. The work and the dipole are unchecked. About a fifth of the library was added after this comparison: most of its magnets, ordered alloys and semimetals, every crystal of over 24 atoms, and those with Pr, Nd or a noble gas.", "properties": {"valence offset": {"bar": "missed, with a mean error in a change of 0.92 eV, against a bar of 0.35 and 1.76 for predicting no change", "least_change_taken_as_resolved": "0.95 eV"}, "conduction offset": {"bar": "missed, with a mean error in a change of 0.70 eV, against a bar of 0.35 and 1.42 for predicting no change", "least_change_taken_as_resolved": "0.95 eV"}}}, "known_limit": "Our DFT code often warns that a k-mesh, which is shifted off Γ, lacks the crystal's symmetry. For 107 bulk crystals with that warning, the HSE06 gaps were within 0.1 eV of VASP's. Its effect on the slabs is untested.", "warnings": ["Nothing tests how far the two crystals would react in time, or whether this interface could be grown. Other faces, endings or oxygen contents can give very different values."], "substrate": {"formula": "GeO2", "space_group": "P4_2/mnm", "lattice_lengths_A": [4.4, 4.4, 2.875], "face": "(100)", "cells_in_the_ending": 1, "outer_planes_before_relaxing": "O, Ge at 0.9 Å, O at 1.7 Å, O at 2.2 Å", "on_the_relaxed_bare_face": "each element's outermost atom lies at a depth of 0.0 Å for O and 1.0 Å for Ge", "hse06_gap_eV": 3.75, "r2scan_rvv10_gap_without_spin_orbit_coupling_eV": 2.51, "spin_orbit_coupling_included": true, "bare_ionisation_energy_eV": 9.57, "bare_electron_affinity_eV": 5.82}, "film": {"formula": "BeS", "space_group": "F-43m", "lattice_lengths_A": [4.865, 4.865, 4.865], "face": "(110)", "cells_in_the_ending": 1, "outer_planes_before_relaxing": "BeS, BeS at 1.7 Å", "on_the_relaxed_bare_face": "each element's outermost atom lies at a depth of 0.0 Å for S and 0.5 Å for Be", "note": "The lattice lengths are the unstrained crystal's, and the bare levels the strained film's.", "hse06_gap_eV": 4.08, "r2scan_rvv10_gap_without_spin_orbit_coupling_eV": 3.53, "spin_orbit_coupling_included": false, "bare_ionisation_energy_eV": 7.2, "bare_electron_affinity_eV": 3.12}, "fit": "3 cells of BeS(110) on 4 of GeO₂(100), with [1-1-2] along [001], in 50.6 Å² and 162 atoms; the film is strained by +4.4% and −3.5% in the plane and +0.3% along its normal", "values": {"valence_offset_eV": 2.32, "conduction_offset_eV": 2.65, "work_of_separation_J_per_m2": 0.19, "shortest_distance_across_A": 3.12, "interface_dipole_eV": -0.05, "alignment": "staggered (type II), with the lower conduction edge in GeO₂ and the higher valence edge in BeS"}, "standard_errors": {}, "definitions": {"valence_offset_eV": "The film's valence edge less the substrate's.", "conduction_offset_eV": "The film's conduction edge less the substrate's.", "work_of_separation_J_per_m2": "The energy to part the interface into two relaxed slabs, with the film still strained.", "shortest_distance_across_A": "The shortest distance between an atom of the substrate and one of the film.", "interface_dipole_eV": "How far joining raises the film's levels against the substrate's, from where a common vacuum level puts them."}, "search": ["the learned potential PET-MAD, with D3's dispersion, relaxed 32 placings, and has a work of separation of 0.20 J/m² for this one", "GeO₂ ends, before relaxing and in one cell of its face, in O, Ge at 0.9 Å, O at 1.7 Å, O at 2.2 Å", "BeS ends, before relaxing and in one cell of its face, in BeS, BeS at 1.7 Å"], "other_endings": [], "bonding": "shortest distance across 3.12 Å (S–O, the film's atom first); contacts within 1.17 times their covalent radii and 0.7 Å of both atoms' shortest: none", "structure": {"cell_A": [[5.751, 0.0, 0.0], [0.0, 8.799, 0.0], [0.0, 0.0, 51.2]], "symbols": "O Ge O O Ge O O Ge O O Ge O O Ge O O Ge O O Ge O O Ge O O Ge O O Ge O O Ge O O Ge O O Ge O O Ge O O Ge O O Ge O O Ge O O Ge O O Ge O O Ge O O Ge O O Ge O O Ge O O Ge O O Ge O O Ge O O Ge O O Ge O O Ge O O Ge O O Ge O O Ge O Be S Be S Be S Be S Be S Be S Be S Be S Be S Be S Be S Be S Be S Be S Be S Be S Be S Be S Be S Be S Be S Be S Be S Be S Be S Be S Be S Be S Be S Be S Be S Be S Be S", "substrate_atoms": 96, "positions_from_the_learned_potential_A": [[5.75, 1.6, 6.79], [1.44, 2.12, 7.77], [0.0, 3.2, 8.54], [1.44, 0.92, 9.15], [0.0, 0.0, 9.97], [1.44, 3.54, 10.81], [5.75, 1.34, 11.32], [1.44, 2.2, 12.17], [0.0, 3.06, 13.02], [1.44, 0.86, 13.51], [0.0, 0.0, 14.37], [1.44, 3.54, 15.22], [0.0, 1.34, 15.71], [1.44, 2.2, 16.57], [0.0, 3.06, 17.42], [1.44, 0.86, 17.91], [0.0, 0.0, 18.77], [1.44, 3.55, 19.63], [0.0, 1.34, 20.13], [1.44, 2.21, 20.96], [0.01, 3.12, 21.79], [1.43, 1.01, 22.41], [5.74, 8.73, 23.17], [1.45, 3.83, 24.16], [5.75, 6.0, 6.79], [1.44, 6.52, 7.77], [0.0, 7.6, 8.54], [1.44, 5.32, 9.15], [0.0, 4.4, 9.97], [1.44, 7.94, 10.81], [5.75, 5.74, 11.32], [1.44, 6.6, 12.17], [0.0, 7.46, 13.02], [1.44, 5.26, 13.51], [0.0, 4.4, 14.37], [1.44, 7.94, 15.22], [0.0, 5.74, 15.71], [1.44, 6.6, 16.57], [0.0, 7.46, 17.42], [1.44, 5.26, 17.91], [0.0, 4.4, 18.77], [1.44, 7.95, 19.63], [5.75, 5.74, 20.14], [1.44, 6.61, 20.97], [5.75, 7.52, 21.8], [1.44, 5.41, 22.4], [0.02, 4.33, 23.15], [1.43, 8.21, 24.15], [2.87, 1.6, 6.79], [4.31, 2.12, 7.77], [2.88, 3.2, 8.54], [4.31, 0.92, 9.15], [2.88, 0.0, 9.97], [4.31, 3.54, 10.81], [2.88, 1.34, 11.32], [4.31, 2.2, 12.17], [2.88, 3.06, 13.02], [4.31, 0.86, 13.51], [2.88, 0.0, 14.37], [4.31, 3.54, 15.22], [2.88, 1.34, 15.71], [4.31, 2.2, 16.57], [2.88, 3.06, 17.42], [4.31, 0.86, 17.91], [2.88, 0.0, 18.77], [4.31, 3.55, 19.63], [2.87, 1.34, 20.14], [4.31, 2.21, 20.96], [2.88, 3.12, 21.8], [4.31, 1.01, 22.4], [2.87, 8.74, 23.16], [4.34, 3.79, 24.13], [2.87, 6.0, 6.79], [4.31, 6.52, 7.77], [2.88, 7.6, 8.54], [4.31, 5.32, 9.15], [2.88, 4.4, 9.97], [4.31, 7.94, 10.81], [2.88, 5.74, 11.32], [4.31, 6.6, 12.17], [2.88, 7.46, 13.02], [4.31, 5.26, 13.51], [2.88, 4.4, 14.37], [4.31, 7.94, 15.22], [2.88, 5.74, 15.71], [4.31, 6.6, 16.57], [2.88, 7.46, 17.42], [4.31, 5.26, 17.91], [2.88, 4.4, 18.77], [4.31, 7.95, 19.63], [2.88, 5.75, 20.13], [4.31, 6.61, 20.97], [2.87, 7.52, 21.79], [4.31, 5.41, 22.41], [2.89, 4.33, 23.17], [4.29, 8.23, 24.15], [3.22, 2.37, 43.92], [1.51, 1.42, 44.41], [0.62, 2.15, 42.65], [4.44, 1.4, 42.6], [3.49, 2.16, 40.86], [1.55, 1.4, 40.89], [0.62, 2.16, 39.17], [4.43, 1.4, 39.16], [3.49, 2.16, 37.44], [1.56, 1.4, 37.44], [0.62, 2.16, 35.71], [4.43, 1.4, 35.71], [3.49, 2.16, 33.99], [1.56, 1.4, 33.99], [0.62, 2.16, 32.26], [4.43, 1.4, 32.26], [3.49, 2.17, 30.55], [1.55, 1.4, 30.54], [0.61, 2.15, 28.77], [4.43, 1.4, 28.82], [3.22, 2.39, 27.47], [1.5, 1.43, 27.02], [5.14, 5.31, 43.92], [3.43, 4.36, 44.41], [2.54, 5.09, 42.65], [0.6, 4.33, 42.6], [5.41, 5.1, 40.86], [3.47, 4.34, 40.89], [2.54, 5.09, 39.17], [0.6, 4.33, 39.16], [5.41, 5.09, 37.44], [3.48, 4.33, 37.44], [2.54, 5.09, 35.71], [0.6, 4.33, 35.71], [5.41, 5.09, 33.99], [3.48, 4.33, 33.99], [2.54, 5.09, 32.26], [0.6, 4.33, 32.26], [5.4, 5.1, 30.56], [3.47, 4.34, 30.55], [2.53, 5.09, 28.79], [0.6, 4.33, 28.84], [5.14, 5.3, 27.5], [3.41, 4.38, 27.06], [1.31, 8.24, 43.92], [5.34, 7.29, 44.41], [4.45, 8.02, 42.65], [2.52, 7.26, 42.6], [1.57, 8.03, 40.86], [5.39, 7.27, 40.89], [4.45, 8.02, 39.17], [2.52, 7.26, 39.16], [1.58, 8.02, 37.44], [5.39, 7.26, 37.44], [4.45, 8.02, 35.71], [2.52, 7.26, 35.71], [1.58, 8.02, 33.99], [5.39, 7.26, 33.99], [4.45, 8.02, 32.26], [2.52, 7.26, 32.26], [1.57, 8.03, 30.55], [5.39, 7.27, 30.55], [4.45, 8.02, 28.77], [2.52, 7.27, 28.82], [1.32, 8.24, 27.45], [5.35, 7.28, 27.05]], "relaxed_positions_A": [[5.75, 1.6, 6.79], [1.44, 2.12, 7.77], [0.0, 3.2, 8.54], [1.44, 0.92, 9.15], [0.0, 0.0, 9.97], [1.44, 3.54, 10.81], [5.75, 1.34, 11.32], [1.44, 2.2, 12.17], [0.0, 3.06, 13.02], [1.44, 0.86, 13.51], [0.0, 0.0, 14.37], [1.44, 3.54, 15.22], [0.0, 1.34, 15.71], [1.44, 2.2, 16.57], [0.0, 3.06, 17.42], [1.44, 0.86, 17.91], [0.0, 0.0, 18.77], [1.44, 3.54, 19.61], [0.0, 1.34, 20.12], [1.44, 2.2, 20.96], [0.01, 3.12, 21.77], [1.43, 1.0, 22.4], [5.74, 8.72, 23.17], [1.45, 3.79, 24.13], [5.75, 6.0, 6.79], [1.44, 6.52, 7.77], [0.0, 7.6, 8.54], [1.44, 5.32, 9.15], [0.0, 4.4, 9.97], [1.44, 7.94, 10.81], [5.75, 5.74, 11.32], [1.44, 6.6, 12.17], [0.0, 7.46, 13.02], [1.44, 5.26, 13.51], [0.0, 4.4, 14.37], [1.44, 7.94, 15.22], [0.0, 5.74, 15.71], [1.44, 6.6, 16.57], [0.0, 7.46, 17.42], [1.44, 5.26, 17.91], [0.0, 4.4, 18.77], [1.44, 7.94, 19.61], [5.75, 5.74, 20.13], [1.44, 6.6, 20.97], [5.75, 7.51, 21.79], [1.44, 5.39, 22.39], [0.02, 4.31, 23.15], [1.43, 8.17, 24.13], [2.87, 1.6, 6.79], [4.31, 2.12, 7.77], [2.88, 3.2, 8.54], [4.31, 0.92, 9.15], [2.88, 0.0, 9.97], [4.31, 3.54, 10.81], [2.88, 1.34, 11.32], [4.31, 2.2, 12.17], [2.88, 3.06, 13.02], [4.31, 0.86, 13.51], [2.88, 0.0, 14.37], [4.31, 3.54, 15.22], [2.88, 1.34, 15.71], [4.31, 2.2, 16.57], [2.88, 3.06, 17.42], [4.31, 0.86, 17.91], [2.88, 0.0, 18.77], [4.31, 3.54, 19.61], [2.88, 1.34, 20.12], [4.32, 2.2, 20.97], [2.88, 3.12, 21.78], [4.32, 1.0, 22.38], [2.86, 8.73, 23.16], [4.34, 3.74, 24.1], [2.87, 6.0, 6.79], [4.31, 6.52, 7.77], [2.88, 7.6, 8.54], [4.31, 5.32, 9.15], [2.88, 4.4, 9.97], [4.31, 7.94, 10.81], [2.88, 5.74, 11.32], [4.31, 6.6, 12.17], [2.88, 7.46, 13.02], [4.31, 5.26, 13.51], [2.88, 4.4, 14.37], [4.31, 7.94, 15.22], [2.88, 5.74, 15.71], [4.31, 6.6, 16.57], [2.88, 7.46, 17.42], [4.31, 5.26, 17.91], [2.88, 4.4, 18.77], [4.31, 7.94, 19.62], [2.88, 5.74, 20.12], [4.31, 6.6, 20.97], [2.87, 7.52, 21.78], [4.32, 5.4, 22.4], [2.89, 4.31, 23.17], [4.29, 8.2, 24.13], [3.21, 2.39, 43.9], [1.5, 1.44, 44.38], [0.61, 2.17, 42.63], [4.43, 1.42, 42.58], [3.48, 2.18, 40.84], [1.54, 1.42, 40.87], [0.61, 2.18, 39.14], [4.42, 1.41, 39.14], [3.48, 2.18, 37.42], [1.55, 1.41, 37.42], [0.61, 2.18, 35.69], [4.42, 1.41, 35.69], [3.48, 2.18, 33.97], [1.55, 1.41, 33.97], [0.61, 2.18, 32.24], [4.42, 1.41, 32.24], [3.48, 2.17, 30.53], [1.54, 1.42, 30.5], [0.61, 2.16, 28.72], [4.42, 1.42, 28.78], [3.22, 2.38, 27.43], [1.5, 1.42, 26.96], [5.13, 5.32, 43.9], [3.42, 4.37, 44.38], [2.53, 5.11, 42.63], [0.59, 4.35, 42.58], [5.4, 5.12, 40.84], [3.46, 4.35, 40.87], [2.52, 5.11, 39.14], [0.59, 4.35, 39.14], [5.4, 5.11, 37.42], [3.46, 4.35, 37.42], [2.52, 5.11, 35.69], [0.59, 4.35, 35.69], [5.4, 5.11, 33.97], [3.46, 4.35, 33.97], [2.52, 5.11, 32.24], [0.59, 4.35, 32.24], [5.39, 5.11, 30.54], [3.46, 4.35, 30.51], [2.52, 5.11, 28.75], [0.59, 4.34, 28.8], [5.15, 5.3, 27.46], [3.41, 4.38, 27.01], [1.3, 8.26, 43.9], [5.33, 7.31, 44.38], [4.44, 8.04, 42.63], [2.51, 7.28, 42.58], [1.56, 8.05, 40.84], [5.38, 7.29, 40.87], [4.44, 8.04, 39.14], [2.51, 7.28, 39.14], [1.57, 8.04, 37.42], [5.38, 7.28, 37.42], [4.44, 8.04, 35.69], [2.51, 7.28, 35.69], [1.57, 8.04, 33.97], [5.38, 7.28, 33.97], [4.44, 8.04, 32.24], [2.51, 7.28, 32.24], [1.56, 8.04, 30.53], [5.37, 7.29, 30.51], [4.44, 8.03, 28.73], [2.51, 7.28, 28.79], [1.33, 8.22, 27.4], [5.35, 7.28, 27.0]], "largest_force_eV_per_A": 0.086}, "run_times": ["structure search with the learned potential PET-MAD and D3 (162 atoms): 472 s on 16 vCPUs (AMD EPYC).", "r²SCAN+rVV10 potentials and edges of a bulk crystal in our DFT code, 2 runs (2 to 6 atoms): 4 s each on 16 vCPUs (AMD EPYC).", "HSE06 band edges of a bulk crystal in our DFT code, 2 runs (2 to 6 atoms): 5 to 6 s each on 16 vCPUs (AMD EPYC).", "r²SCAN+rVV10 relaxation of a slab in our DFT code, 3 runs (66 to 162 atoms): 33 to 625 s each on 16 vCPUs (AMD EPYC, Intel Xeon).", "r²SCAN+rVV10 single point of a slab in our DFT code, 3 runs (66 to 162 atoms): 39 to 221 s each on 16 vCPUs (Intel Xeon)."]}